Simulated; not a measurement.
{"formula": "MgZn(SO4)2", "space_group": "P2_1/c", "property": "Bader charges", "method": {"name": "r²SCAN, with Bader's analysis of the density", "program": "our DFT code", "known_error": "In our tests on over 100 crystals, our DFT code's and VASP's mean charges of an element differed by 0.01 e in the median, and by about 0.3 e at most, in perchlorates, where our DFT code's match a calculation with all the electrons."}, "notes": ["Sites are numbered by element in the order of the structure's list, and are given only where an element's atoms differ by 0.05 e or more.", "A Bader charge is not an oxidation state: in a salt it's usually smaller, and in an alloy it also counts how the atoms share the space.", "Our own script averages the atoms' charges, and gives any maximum of the density on a bond between two like atoms of a non-metal or metalloid to those atoms.", "The remaining notes are on the crystal's structure and ground state.", "The gap in r²SCAN is typically 20 to 30% too narrow, by our tests."], "values": {"mean_charges_e": {"Mg": 1.79, "Zn": 1.49, "S": 4.12, "O": -1.44}, "charges_of_unlike_sites_e": {"O1": -1.44, "O2": -1.4, "O3": -1.44, "O4": -1.47}, "mean_basin_volumes_Å3": {"Mg": 4.8, "Zn": 9.3, "S": 3.4, "O": 14.5}}, "structure": {"cell": {"a": 4.77, "b": 8.606, "c": 8.081, "beta": 124.26}, "sites": [["Mg", "2a", 0, 0, 0], ["Zn", "2d", 0.5, 0, 0.5], ["S", "4e", 0.2817, 0.1784, 0.7535], ["O", "4e", -0.0063, 0.1248, 0.7611], ["O", "4e", 0.2334, 0.1218, 0.5674], ["O", "4e", 0.2898, 0.1473, 0.2461], ["O", "4e", 0.399, 0.6276, 0.5671]], "relaxed_in": "r²SCAN", "starting_structure": "a guess, made by putting other elements into another crystal's structure, and relaxing or resizing it with learned potentials"}, "ground_state": {"method": "r²SCAN", "program": "our DFT code", "energy_above_hull_meV_per_atom": 2, "magnetic_order": "none"}, "run_times": {"this_property": ["Our DFT code, r²SCAN single point with Bader charges (24 atoms, 144 k-points): 19 s on 16 vCPUs (AMD EPYC)."]}}